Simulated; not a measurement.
{"property": "energy of slip along a plane", "host": "Ru", "host_structure": "fcc", "slip": "slip by 1/2[1 -1 0] on (1 1 0)", "series": ["The slip by 1/2[1 -1 0] on (1 1 0) in fcc crystals", "Slip in fcc Ru"], "definition": "It's the generalised stacking-fault energy: the excess over the perfect crystal, for each unit of area, as the crystal above a plane slips on that below. Its highest value is the unstable fault energy, and isn't a dislocation's Peierls barrier. On the straight path the atoms and the cell relax only along the normal. Its second half mirrors its first. No atom relaxes along the vector, and the plane keeps its smallest cell, so a lower route may exist.", "method": "r²SCAN, with plane waves and PAW, in a leaning periodic cell of 16 atoms with no vacuum, and one slip plane in its 21 Å. The learned potential PET-MAD mapped 99 shifts, up to 0.9 Å to either side of the straight path. It found no route over 4% lower, and r²SCAN's top fell by under 2% when it was shaken and freed sideways. The plane waves faded out smoothly about a cutoff of 450 eV, with Gaussian smearing of 0.2 eV, and energies are taken to zero width. It was relaxed on 17×12×2 (generalised) k-points, and its energy is on 32×23×4 (generalised). The DFT code's search for lower electronic states ran on each final structure, and included magnetic ones. PBEsol, RPBE and LDA repeated the highest points as single points on r²SCAN's structures, at 360, 360 and 360 eV. The structures were scaled by 0.996 for PBEsol, 1.012 for RPBE and 0.990 for LDA, which brings the pure host to that functional's own volume. There is no spin–orbit coupling, and no vibration or temperature. Neighbours are listed out to 3.27 Å, or to 1.22 times the nearest one's distance if that is more.", "known_errors": "The energy of slip hasn't been checked against measurements. Cells half as long again moved six curves' tops by 0.3% on average. A search on a wider grid, with about four times the points, found no lower unbroken path for any of 20 curves drawn at random.", "geometry_r2SCAN": {"vector_in_the_printed_cells_ang": [2.677, 0.0, 0.0], "its_length_ang": 2.677, "gap_between_the_atomic_planes_ang": 1.338}, "straight_path": {"highest_energy_mJ_per_m2": {"r2SCAN": 1436, "PBEsol": 1538, "RPBE": 1325, "LDA": 1582}, "agreement": "The methods agree on the sign. They span 257, or 17% of their mean size.", "its_share_of_the_vector": 0.5, "steepest_slope_r2SCAN_GPa": 18.6, "curve_r2SCAN": {"share_of_the_vector": [0.1, 0.2, 0.3, 0.4, 0.5], "energy_mJ_per_m2": [230, 708, 1126, 1368, 1436], "restoring_stress_GPa": [15.61, 17.84, 12.54, 5.43, 0.0], "expansion_along_the_normal_ang": [0.01, 0.02, 0.02, 0.0, -0.02], "shortest_distance_across_the_plane_ang": ["Ru–Ru 2.58", "Ru–Ru 2.53", "Ru–Ru 2.49", "Ru–Ru 2.45", "Ru–Ru 2.43"]}, "at_the_highest_point_r2SCAN": {"on_the_coarser_mesh_mJ_per_m2": 1428, "nearest_inequivalent_atoms": [{"element": "Ru", "height_ang": -4.65, "neighbours_ang": "4 Ru at 2.657, 2 Ru at 2.677, 5 Ru at 2.694, 1 Ru at 2.704", "bader_charge_e": 0.0}, {"element": "Ru", "height_ang": -3.35, "neighbours_ang": "1 Ru at 2.588, 4 Ru at 2.657, 1 Ru at 2.669, 2 Ru at 2.677, 4 Ru at 2.711", "bader_charge_e": 0.01}, {"element": "Ru", "height_ang": -1.95, "neighbours_ang": "4 Ru at 2.602, 2 Ru at 2.677, 1 Ru at 2.704, 4 Ru at 2.711, 2 Ru at 3.025", "bader_charge_e": 0.0}, {"element": "Ru", "height_ang": -0.77, "neighbours_ang": "2 Ru at 2.434, 1 Ru at 2.588, 4 Ru at 2.602, 2 Ru at 2.677, 2 Ru at 3.025", "bader_charge_e": -0.01}], "cell_ang": [[2.677, 0.0, 0.0], [0.0, 3.786, 0.0], [-1.338, 0.0, 21.392]], "atoms_ang": ["Ru 1.338 1.893 0.793", "Ru 0.000 0.000 2.140", "Ru 1.338 1.893 3.478", "Ru 0.000 0.000 4.804", "Ru 1.338 1.893 6.175", "Ru 0.000 0.000 7.473", "Ru 1.338 1.893 8.878", "Ru 0.000 0.000 10.061", "Ru 0.000 1.893 11.591", "Ru 1.338 0.000 12.773", "Ru 0.000 1.893 14.179", "Ru 1.338 0.000 15.477", "Ru 0.000 1.893 16.848", "Ru 1.338 0.000 18.173", "Ru 0.000 1.893 19.512", "Ru 1.338 0.000 20.858"]}}, "perfect_crystal_r2SCAN": {"space_group": "Fm-3m (225)", "unstrained_cell_to_which_the_indices_refer": {"a_ang": 3.786, "b_ang": 3.786, "c_ang": 3.786, "alpha": 90.0, "beta": 90.0, "gamma": 90.0}, "bulk_modulus_at_fixed_shape_and_sites_GPa": 332, "atoms": [{"element": "Ru", "neighbours_ang": "12 Ru at 2.677", "bader_charge_e": 0.0}]}, "run_times": ["r²SCAN relaxation of the perfect crystal, in the DFT code (1 atoms): 14 s on 8 vCPUs (AMD EPYC).", "a search of paths of slip on the learned potential PET-MAD (10 atoms): 40 s on 16 vCPUs (AMD EPYC).", "r²SCAN single points of the perfect crystal, in the DFT code, in which at least one calculation stopped for want of memory (16 atoms): 416 s on 8 vCPUs (AMD EPYC).", "r²SCAN relaxations and single points along a slip, in the DFT code, 2 runs (16 atoms): 429 to 1,042 s each on 16 vCPUs (AMD EPYC).", "PBEsol search for the perfect crystal's volume, in the DFT code (1 atoms): 8 s on 8 vCPUs (AMD EPYC).", "PBEsol single points on r²SCAN's structures, in the DFT code (16 atoms): 99 s on 16 vCPUs (AMD EPYC).", "RPBE search for the perfect crystal's volume, in the DFT code (1 atoms): 7 s on 8 vCPUs (AMD EPYC).", "RPBE single points on r²SCAN's structures, in the DFT code (16 atoms): 143 s on 16 vCPUs (AMD EPYC).", "LDA search for the perfect crystal's volume, in the DFT code (1 atoms): 4 s on 8 vCPUs (AMD EPYC).", "LDA single points on r²SCAN's structures, in the DFT code (16 atoms): 94 s on 16 vCPUs (AMD EPYC)."]}